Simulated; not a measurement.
{"property": "how strain changes a point defect's energies", "host": "zinc-blende GaP", "formula": "GaP", "defect": "vanadium on a site of Ga", "symbol": "V_Ga", "method": "Plane-wave PAW DFT, in a supercell of 256 sites with one k-point away from Γ, Gaussian smearing of 0.01 eV and no symmetry, at 0 K and without vibrations, dispersion or spin–orbit coupling. Each charge starts from its own lowest site, structure and spin, which a search of many sites, rebonded shapes and random moves had found in r²SCAN and HSE06, without strain. HSE06 relaxed the atoms to 0.005 eV/Å without strain, and to 0.01 at each strain of the series. DD-r²SCAN and r²SCAN each moved the atoms again, without strain. Each method has its own lattice and elastic constants, and its cutoff's middle is 390 eV in HSE06, 450 eV in DD-r²SCAN and 450 eV in r²SCAN. DD-r²SCAN is a dielectric-dependent global hybrid on r²SCAN, whose 10.7% of exact exchange is the inverse of r²SCAN's optical permittivity. G₀W₀ gives only the slope of the host's gap, on r²SCAN's orbitals and lattice and among 6×6×6 k-points. Each relaxed cell was searched for lower electronic states, with an open shell's net spin held. A strained one starts from the unstrained structure and magnetic order, so another form may come lower under strain. Dipoles come from the stress less the perfect supercell's, averaged over the defect's own symmetry. Charged formation energies have Kumagai and Oba's correction, with r²SCAN's static permittivity and its slope in the strain. Their dipoles take the band edge's own slope, in place of the program's estimated offset.", "known_error": "Against measurements, and as a share of their mean size, HSE06 missed the volumes of 12 dopants in Si, Ge, GaAs and diamond by 20% on average, the pressure shifts of 16 levels in Si, Ge, GaAs and InP by 19%, and the traceless dipoles of 6 defects in Si and diamond by 26%, with every clear sign right. Most of those levels' shifts are largely the band's own. No other host was checked, and so no oxide or nitride.", "definitions": "Strain and stress are positive in tension. The conventional cell's a lies along x and its b in the plane of x and y, and tensors are listed as xx, yy, zz, yz, xz and xy. The elastic dipole is minus the formation energy's slope in the strain, with the atoms' chemical potentials fixed. The relaxation volume is that energy's slope in the pressure, where 1 Å³ is 6.24 meV/GPa. It's the crystal's change of volume at a fixed number of sites. An atom's listed neighbours are only its nearest, and may leave out bonds that are over about a tenth longer. A charged defect's values depend on where its electrons go, and have the Fermi level tied to the valence band's top unless they name the conduction band. Where a strain splits either edge, dipoles and slopes take its mean, while the series takes the highest valence state and the lowest conduction one. Under biaxial strain the crystal is a film on the named plane with a free face, and under uniaxial stress a bar along the named direction with free sides, both by linear elasticity. Slopes are for the printed orientation under each equivalent plane or direction. The series takes at each sign the one that lowers the energy most, as if the defect could turn. Each charge is oriented and turned by itself, so the difference of two charges' printed slopes needn't be a level's.", "notes": [], "host_crystal": {"space_group": "F-43m", "a_b_c_Å": {"HSE06": [5.465, 5.465, 5.465], "DD-r²SCAN": [5.444, 5.444, 5.444], "r²SCAN": [5.452, 5.452, 5.452]}, "volume_per_atom_Å3": {"HSE06": 20.4, "DD-r²SCAN": 20.17, "r²SCAN": 20.26}, "bulk_modulus_GPa": {"HSE06": 88, "DD-r²SCAN": 91, "r²SCAN": 88}, "elastic_constants_in_HSE06_GPa": {"C11": 142, "C12": 61, "C44": 72}, "band_gap_eV": {"HSE06": 2.27, "DD-r²SCAN": 2.35, "r²SCAN": 1.85}, "gap_under_pressure_meV_per_GPa": {"HSE06": -20.1, "DD-r²SCAN": -17.8, "r²SCAN": -19.1, "G₀W₀": -13.3}, "dipole_to_add_per_unit_charge_for_the_conduction_band_in_HSE06_eV": [-1.8, -1.8, -1.8, 0.0, 0.0, 0.0]}, "states": [{"charge": 0, "net_spin_μB": 2, "structure_in_HSE06": {"point_group_within_0.04_Å": "-43m", "in_words": "One V has 4 P at 2.38 Å, and lies on a site of Ga, which in the perfect crystal has 4 neighbours at a mean 2.37 Å. The largest moments, in μB, are 1.94 on V.", "nearest_atoms_Å": ["V 0.00 0.00 0.00", "P -1.38 -1.38 -1.38", "P 1.38 1.38 -1.38", "P 1.38 -1.38 1.38", "P -1.38 1.38 1.38"]}, "Bader_charges_and_volumes_in_HSE06": "V +1.35 e and 12.6 Å³; the perfect host's Ga +0.97 e and 14.6 Å³; the perfect host's P -0.97 e and 26.2 Å³", "elastic_dipole_eV": {"HSE06": [1.2, 1.2, 1.2, 0.0, 0.0, 0.0], "DD-r²SCAN": [1.4, 1.4, 1.4, 0.0, 0.0, 0.0], "r²SCAN": [1.0, 1.0, 1.0, 0.0, 0.0, 0.0]}, "relaxation_volume_Å3": {"HSE06": 2.2, "DD-r²SCAN": 2.4, "r²SCAN": 1.9}, "slopes_of_the_formation_energy": {"meV_per_%_of_biaxial_strain": {"(0 0 1), (0 1 0), (1 0 0)": {"HSE06": -14, "DD-r²SCAN": -16, "r²SCAN": -12}}, "meV_per_%_of_strain_under_uniaxial_stress": {"[1 1 0], [1 -1 0], [1 0 -1], [0 1 1], [0 1 -1], [1 0 1]": {"HSE06": -7, "DD-r²SCAN": -8, "r²SCAN": -6}}}}, {"charge": -1, "net_spin_μB": 3, "structure_in_HSE06": {"point_group_within_0.04_Å": "3m", "in_words": "One V has 4 P at 2.41 to 2.42 Å, and lies 0.15 Å from a site of Ga, which in the perfect crystal has 4 neighbours at a mean 2.37 Å. The largest moments, in μB, are 2.51 on V.", "nearest_atoms_Å": ["V 0.00 0.00 0.00", "P 1.40 1.39 -1.39", "P -1.47 -1.47 -1.25", "P 1.25 -1.47 1.47", "P -1.47 1.25 1.47"]}, "Bader_charges_and_volumes_in_HSE06": "V +1.19 e and 13.9 Å³", "elastic_dipole_eV": {"HSE06": [2.0, 2.0, 2.0, -1.2, -1.2, 1.2], "DD-r²SCAN": [2.2, 2.2, 2.2, -1.3, -1.3, 1.3], "r²SCAN": [1.5, 1.5, 1.5, -1.3, -1.3, 1.3]}, "relaxation_volume_Å3": {"HSE06": 3.7, "DD-r²SCAN": 3.9, "r²SCAN": 2.7}, "relaxation_volume_with_the_Fermi_level_at_the_conduction_band_Å3": {"HSE06": 7.0, "DD-r²SCAN": 6.7, "r²SCAN": 5.8}, "slopes_of_the_formation_energy": {"meV_per_%_of_biaxial_strain": {"(0 0 1), (0 1 0), (1 0 0)": {"HSE06": -23, "DD-r²SCAN": -25, "r²SCAN": -17}}, "meV_per_%_of_strain_under_uniaxial_stress": {"[1 1 0], [1 0 -1], [0 1 -1]": {"HSE06": -24, "DD-r²SCAN": -25, "r²SCAN": -21}, "[1 -1 0], [0 1 1], [1 0 1]": {"HSE06": 1, "DD-r²SCAN": 1, "r²SCAN": 4}}}}], "levels": [{"transition": "(0/-1)", "above_the_valence_band_eV": {"HSE06": 1.62, "DD-r²SCAN": 1.67, "r²SCAN": 1.48}, "growth_of_its_distance_from_the_valence_band_meV_per_GPa": {"HSE06": 9, "DD-r²SCAN": 9, "r²SCAN": 5}, "growth_of_its_distance_from_the_conduction_band_meV_per_GPa": {"HSE06": -30, "DD-r²SCAN": -27, "r²SCAN": -24}}], "agreement_of_the_methods": "Each of the defect's volumes and slopes has 3 methods. Of the 8 that aren't close to zero, they agree on every sign, and their range is a median 24% of the largest size. They agree on the order of the charges' volumes.", "series_in_HSE06": {"hydrostatic_pressure": {"volume_change_%": [-1.5, 0.0, 1.5], "pressure_GPa": [1.36, 0.0, -1.27], "band_gap_eV": [2.246, 2.271, 2.295], "charge_0": {"change_in_formation_energy_meV": [19, 0, -18], "mean_distance_from_V_to_its_4_nearest_P_Å": [2.372, 2.384, 2.396]}, "charge_-1": {"change_in_formation_energy_meV": [31, 0, -32], "mean_distance_from_V_to_its_4_nearest_P_Å": [2.406, 2.42, 2.434]}, "(0/-1)_above_the_valence_band_eV": [1.635, 1.622, 1.608]}, "biaxial_strain_on_(0 0 1)_unless_another_is_named": {"strain_%": [-2.0, -1.0, 0.0, 1.0, 2.0], "stress_GPa": [-3.21, -1.55, 0.0, 1.46, 2.82], "volume_change_per_unit_strain": 1.14, "band_gap_eV": [2.046, 2.16, 2.271, 2.114, 1.959], "rise_of_the_valence_top_beyond_its_mean_slope_meV": [81, 38, 0, 71, 139], "what_spin–orbit_coupling_would_add_to_that_rise_meV": [0, 0, 0, -18, -24], "charge_0": {"change_in_formation_energy_meV": [16, 11, 0, -16, -36], "mean_distance_from_V_to_its_4_nearest_P_Å": [2.366, 2.375, 2.384, 2.393, 2.402]}, "charge_-1": {"change_in_formation_energy_meV": [-73, -26, 0, -115, -240], "mean_distance_from_V_to_its_4_nearest_P_Å": [2.398, 2.409, 2.42, 2.429, 2.439]}, "(0/-1)_above_the_valence_band_eV": [1.533, 1.585, 1.622, 1.524, 1.419]}, "uniaxial_stress_along_[1 1 0]_unless_another_is_named": {"strain_%": [-1.0, 0.0, 1.0], "stress_GPa": [-1.5, 0.0, 1.44], "volume_change_per_unit_strain": 0.56, "band_gap_eV": [2.175, 2.271, 2.183], "rise_of_the_valence_top_beyond_its_mean_slope_meV": [60, 0, 34], "what_spin–orbit_coupling_would_add_to_that_rise_meV": [-17, 0, -6], "charge_0": {"change_in_formation_energy_meV": [5, 0, -8], "mean_distance_from_V_to_its_4_nearest_P_Å": [2.38, 2.384, 2.388]}, "charge_-1": {"direction": ["[1 -1 0]", null, "[1 1 0]"], "change_in_formation_energy_meV": [-63, 0, -74], "mean_distance_from_V_to_its_4_nearest_P_Å": [2.414, 2.42, 2.423]}, "(0/-1)_above_the_valence_band_eV": [1.554, 1.622, 1.556]}}, "run_times": ["HSE06 relaxation and search for lower states of the perfect supercell, in the DFT code (256 atoms): 56 s on one H200.", "HSE06 relaxation and search for lower states, in the DFT code, 2 runs (256 atoms): 65 to 115 s each on one H100.", "HSE06 relaxations and searches for lower states under strain of the perfect supercell, in the DFT code, 3 runs (256 atoms): 96 to 100 s each on one H200.", "HSE06 relaxations and searches for lower states under strain of the perfect supercell, in the DFT code (256 atoms): 179 s on one H100.", "HSE06 relaxations and searches for lower states under strain, in the DFT code, 2 runs (256 atoms): 443 to 866 s each on one H100.", "DD-r²SCAN relaxation and search for lower states of the perfect supercell, in the DFT code (256 atoms): 72 s on one H100.", "DD-r²SCAN relaxation and search for lower states, in the DFT code, 2 runs (256 atoms): 87 to 154 s each on one H100.", "r²SCAN relaxation and search for lower states of the perfect supercell, in the DFT code (256 atoms): 176 s on 32 vCPUs (AMD EPYC).", "r²SCAN relaxation and search for lower states, in the DFT code, 2 runs (256 atoms): 433 to 682 s each on 32 vCPUs (AMD EPYC 9755)."]}